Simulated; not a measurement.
{"property": "segregation of a dopant, solute or vacancy to a planar fault", "host": "Si", "host_structure": "diamond-cubic", "fault": "coherent twin boundary on (1 1 1)", "guest": "interstitial He, neutral", "series": ["Interstitials at the coherent twin boundary on (1 1 1) in diamond-cubic Si"], "definition": "A segregation energy is that of the cell with the guest at a site, less that with it at the reference, 9.0 Å from the fault's middle. A negative one means that the fault binds the guest. The record is for this charge alone, which needn't be the stable one.", "method": "r²SCAN in VASP 6.6.1, with plane waves and PAW, in a fixed periodic cell of 288 sites, in which the faults lie 19 Å apart and the guest 13.3 Å from its images. The learned potential PET-MAD, which knows no charge, relaxed 18 starts, in the empty spheres and bonds near the fault and far from it. r²SCAN relaxed every atom from 7 starts, among them the potential's lowest forms, shaken and without symmetry. It took the PAW files Si and He, and our own optimiser moved the atoms. Any Bader charges are critic2's, on VASP's grid, and any moments are within the PAW spheres. The plane waves had a cutoff of 520 eV, with Gaussian smearing of 0.01 eV, and energies are taken to zero width. The k-mesh was 2×2×1, shifted off Γ. Each final structure was run with and without spin, unless it had closed shells and a gap of over 0.4 eV, and the lower state kept. HSE06 and PBEsol repeated the main sites as single points on r²SCAN's structures, at 520 and 520 eV. The structures were scaled by 0.999 for PBEsol, which brings the pure host to that functional's own volume. HSE06 began from r²SCAN's spin, at the one k-point (¼, ¼, ¼) and with a coarser grid for the orbitals, and its energies add r²SCAN's change from those to its own mesh and grid. There is no spin–orbit coupling, and no vibration or temperature. Neighbours are listed out to 2.87 Å, or to 1.22 times the nearest one's distance if that is more. The clean fault's and the perfect crystal's values are from smaller cells, with their own meshes and cutoffs.", "known_errors": "No segregation energy has been checked against a measurement. Wider or longer cells moved ten guests' energies by 0.003 eV (3%) on average, and at most by 0.019. A search with about three times the starts, and harder shakes, changed one of 32 cases drawn at random by over 0.01 eV: an interstitial H, by 0.08. None of those guests had a lone pair. Any checks and tests that are quoted were made in another program, our DFT code, on like cells. On 33 cases in semiconductors, the two programs' segregation energies differed on average by 0.005 eV (2%) in r²SCAN and 0.004 (2%) in HSE06, and at most by 0.04 of 1.5 eV.", "segregation_energy_on_the_lowest_site_found_in_the_fault's_own_layers_eV": {"r2SCAN": -0.347, "HSE06": -0.329, "PBEsol": -0.3}, "agreement": "The methods agree on the sign. They span 0.047, or 14% of their mean size.", "sites": [{"height_ang": 0.0, "segregation_energy_eV": {"r2SCAN": -0.347, "HSE06": -0.329, "PBEsol": -0.3}, "r2SCAN": {"neighbours_ang": "6 Si at 2.555, 6 Si at 2.968", "bader_charge_e": -0.1, "gap_on_a_mesh_that_misses_the_band_edges_eV": 1.04}}, {"height_ang": -2.77, "segregation_energy_eV": {"r2SCAN": 0.011}, "r2SCAN": {"neighbours_ang": "1 Si at 2.395, 2 Si at 2.404, 1 Si at 2.408, 3 Si at 2.728, 3 Si at 2.738", "bader_charge_e": -0.1, "gap_on_a_mesh_that_misses_the_band_edges_eV": 1.04}}, {"height_ang": -9.04, "role": "the reference", "stands_at_eV": 0.0, "r2SCAN": {"neighbours_ang": "4 Si at 2.402, 6 Si at 2.732", "bader_charge_e": -0.1, "gap_on_a_mesh_that_misses_the_band_edges_eV": 1.04}}], "relaxation_volume_at_the_reference_from_the_cell's_pressure_r2SCAN_ang3": 4.2, "clean_fault_r2SCAN": {"energy_mJ_per_m2": 19.0, "expansion_along_the_normal_ang": 0.017, "volume_for_each_site_ang3": 20.14}, "perfect_crystal_r2SCAN": {"space_group": "Fd-3m (227)", "unstrained_cell_to_which_the_indices_refer": {"a_ang": 5.44, "b_ang": 5.44, "c_ang": 5.44, "alpha": 90.0, "beta": 90.0, "gamma": 90.0}, "bulk_modulus_at_fixed_shape_and_sites_GPa": 98, "unstrained_gap_on_its_own_denser_mesh_eV": 0.78}, "structures_r2SCAN": {"about": "The atoms are those nearest the guest, in Å from it, with z along the fault's normal.", "cell_ang": [[11.54, -6.663, 0.0], [0.0, 13.325, 0.0], [0.0, 0.0, 37.723]], "at_a_height_of_0.0_ang": ["He 0.000 0.000 0.000", "Si -1.956 1.130 1.194", "Si -1.957 1.129 -1.195", "Si 1.957 1.129 -1.194", "Si 1.958 1.129 1.194", "Si 0.001 -2.260 -1.194", "Si 0.001 -2.259 1.194", "Si 0.001 2.221 1.968", "Si 0.000 2.220 -1.969", "Si -1.923 -1.111 1.969", "Si -1.924 -1.112 -1.970", "Si 1.924 -1.112 -1.969", "Si 1.925 -1.111 1.969"], "at_the_reference": ["He 0.000 0.000 0.000", "Si 0.000 -0.001 -2.401", "Si -0.001 2.264 0.804", "Si 1.961 -1.133 0.804", "Si -1.962 -1.133 0.803", "Si -1.932 -1.116 -1.575", "Si 0.000 2.230 -1.575", "Si 1.932 -1.116 -1.575", "Si 1.930 1.114 1.582", "Si -1.932 1.114 1.581", "Si 0.000 -2.231 1.581"]}, "run_times": ["r²SCAN relaxation of the perfect crystal, in VASP (2 atoms): 40 s on 16 vCPUs (AMD EPYC).", "r²SCAN relaxation of a fault, with single points of it and of the perfect crystal, in VASP (24 atoms): 175 s on 32 vCPUs (Intel Xeon).", "a search of a guest's sites and forms on the learned potential PET-MAD (288 atoms): 183 s on 16 vCPUs (AMD EPYC).", "r²SCAN runs of the wide cell without a guest, in VASP, 2 runs (288 atoms): 1,869 to 2,987 s each on 32 vCPUs (AMD EPYC).", "r²SCAN relaxation and single point of a guest at one site, in VASP, 7 runs (289 atoms): 5,569 to 17,841 s each on 32 vCPUs (AMD EPYC).", "HSE06 single points on r²SCAN's structures, in VASP, 2 runs (289 atoms): 6,431 to 9,628 s each on 32 vCPUs (AMD EPYC, Intel Xeon).", "PBEsol search for the perfect crystal's volume, in VASP (2 atoms): 10 s on 16 vCPUs (Intel Xeon).", "PBEsol single points on r²SCAN's structures, in VASP, 2 runs (289 atoms): 908 to 943 s each on 32 vCPUs (AMD EPYC)."]}